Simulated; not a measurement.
{"property": "how strain changes a point defect's energies", "host": "polar Hf0.5Zr0.5O2 with its cations ordered", "formula": "HfZrO4", "defect": "C on a site of O paired with N on a site of O", "symbol": "C_O–N_O", "method": "Plane-wave PAW DFT, in a supercell of 144 sites with one k-point away from Γ, Gaussian smearing of 0.01 eV and no symmetry, at 0 K and without vibrations, dispersion or spin–orbit coupling. Each charge starts from its own lowest site, structure and spin, which a search of many sites, rebonded shapes and random moves had found in r²SCAN and HSE06, without strain and with an older build. HSE06 relaxed the atoms to 0.005 eV/Å without strain, and to 0.01 at each strain of the series. DD-r²SCAN and r²SCAN each moved the atoms again, without strain. Each method has its own lattice and elastic constants, and its cutoff's middle is 510 eV in HSE06, 570 eV in DD-r²SCAN and 570 eV in r²SCAN. DD-r²SCAN is a dielectric-dependent global hybrid on r²SCAN, whose 20.5% of exact exchange is the inverse of r²SCAN's optical permittivity. Each relaxed cell was searched for lower electronic states, with an open shell's net spin held. A strained one starts from the unstrained structure and magnetic order, so another form may come lower under strain. Dipoles come from the stress less the perfect supercell's, averaged over the defect's own symmetry. Charged formation energies have Kumagai and Oba's correction, with r²SCAN's static permittivity and its slope in the strain. Their dipoles take the band edge's own slope, in place of the program's estimated offset.", "known_error": "Against measurements, and as a share of their mean size, HSE06 missed the volumes of 12 dopants in Si, Ge, GaAs and diamond by 20% on average, the pressure shifts of 16 levels in Si, Ge, GaAs and InP by 19%, and the traceless dipoles of 6 defects in Si and diamond by 26%, with every clear sign right. Most of those levels' shifts are largely the band's own. No other host was checked, and so no oxide or nitride.", "definitions": "Strain and stress are positive in tension. The conventional cell's a lies along x and its b in the plane of x and y, and tensors are listed as xx, yy, zz, yz, xz and xy. The elastic dipole is minus the formation energy's slope in the strain, with the atoms' chemical potentials fixed. The relaxation volume is that energy's slope in the pressure, where 1 Å³ is 6.24 meV/GPa. It's the crystal's change of volume at a fixed number of sites. An atom's listed neighbours are only its nearest, and may leave out bonds that are over about a tenth longer. A charged defect's values depend on where its electrons go, and have the Fermi level tied to the valence band's top unless they name the conduction band. Where a strain splits either edge, dipoles and slopes take its mean, while the series takes the highest valence state and the lowest conduction one. Under biaxial strain the crystal is a film on the named plane with a free face, and under uniaxial stress a bar along the named direction with free sides, both by linear elasticity. The values hold only for the printed form and its copies under the host's symmetry. Any form on an unlike site or along an unlike bond wasn't strained, though it can lie close in energy and have slopes of the other sign.", "notes": ["By the search it can also take the charge -3, -1, +5 and +7, at which it wasn't strained.", "All the methods share a supercell and k-point that needn't have the host's symmetry. Where an unpaired electron has nearly equal orbitals to choose from, that can pick one or turn the dipole."], "host_crystal": {"space_group": "Pc", "a_b_c_Å": {"HSE06": [5.256, 5.046, 5.072], "DD-r²SCAN": [5.242, 5.034, 5.059], "r²SCAN": [5.265, 5.051, 5.078]}, "β_in_HSE06_degrees": 90.2, "volume_per_atom_Å3": {"HSE06": 11.21, "DD-r²SCAN": 11.13, "r²SCAN": 11.25}, "bulk_modulus_GPa": {"HSE06": 215, "DD-r²SCAN": 227, "r²SCAN": 214}, "elastic_constants_in_HSE06_GPa": {"C11": 370, "C12": 141, "C13": 105, "C22": 415, "C23": 132, "C25": 3, "C33": 406, "C35": 3, "C44": 95, "C46": -2, "C55": 88, "C66": 130}, "band_gap_eV": {"HSE06": 5.63, "DD-r²SCAN": 6.36, "r²SCAN": 4.47}, "gap_under_pressure_meV_per_GPa": {"HSE06": 10.9, "DD-r²SCAN": 13.5, "r²SCAN": 13.0}, "dipole_to_add_per_unit_charge_for_the_conduction_band_in_HSE06_eV": [-0.3, 3.6, 4.3, 0.0, 0.6, 0.0]}, "states": [{"charge": 3, "net_spin_μB": 0, "structure_in_HSE06": {"point_group_within_0.1_Å": "1", "in_words": "One C lies between the sites, with 1 N at 1.30 Å, 1 O at 1.35 Å and 1 Hf at 2.31 Å. One N has 1 C at 1.30 Å, 1 Hf at 2.21 Å and 1 Zr at 2.25 Å, and lies 0.46 Å from a site of O, which in the perfect crystal has 4 neighbours at a mean 2.19 Å. A site of O, which in the perfect crystal has 3 neighbours at a mean 2.11 Å, is empty, with 2 Hf at 2.26 to 2.35 Å and 1 Zr at 2.31 Å from its middle. The host's other largest moves are O by 0.43 Å.", "nearest_atoms_Å": ["C -0.40 0.05 0.15", "N -0.13 -1.14 -0.30", "O -1.68 0.46 0.08", "Hf 1.61 -0.71 1.01", "Zr -1.61 -0.64 -1.92", "Zr 1.15 2.16 -1.79", "Hf -1.27 2.29 1.07"]}, "Bader_charges_and_volumes_in_HSE06": "C +0.81 e and 8.9 Å³; N -1.59 e and 11.7 Å³; the perfect host's Hf +2.78 e and 9.7 Å³; the perfect host's O -1.38 e and 11.9 Å³; the perfect host's Zr +2.74 e and 9.8 Å³", "elastic_dipole_eV": {"HSE06": [15.4, 2.0, 14.0, 1.8, 0.3, 1.9], "DD-r²SCAN": [15.1, 1.6, 13.9, 1.9, 0.7, 1.9], "r²SCAN": [14.8, 2.1, 13.3, 1.9, 0.6, 1.9]}, "relaxation_volume_Å3": {"HSE06": 8.3, "DD-r²SCAN": 7.6, "r²SCAN": 7.9}, "relaxation_volume_with_the_Fermi_level_at_the_conduction_band_Å3": {"HSE06": 13.5, "DD-r²SCAN": 14.1, "r²SCAN": 14.2}, "slopes_of_the_formation_energy": {"meV_per_%_of_biaxial_strain": {"(0 0 1)": {"HSE06": -92, "DD-r²SCAN": -83, "r²SCAN": -89}}, "meV_per_%_of_strain_under_uniaxial_stress": {"[1 0 0]": {"HSE06": -125, "DD-r²SCAN": -122, "r²SCAN": -119}}}}, {"charge": 1, "net_spin_μB": 0, "structure_in_HSE06": {"point_group_within_0.1_Å": "1", "in_words": "One C has 1 N at 1.30 Å and 2 Zr at 2.19 to 2.22 Å, and lies 0.77 Å from a site of O, which in the perfect crystal has 4 neighbours at a mean 2.19 Å. One N has 1 C at 1.30 Å and 2 Zr at 2.16 to 2.21 Å, and lies 0.52 Å from a site of O, which in the perfect crystal has 4 neighbours at a mean 2.19 Å. The host's other largest moves are Zr by 0.38 Å.", "nearest_atoms_Å": ["C 0.12 0.10 -0.64", "N -0.13 -0.09 0.63", "Zr -1.73 1.16 -0.13", "Zr 1.38 -1.59 0.06"]}, "Bader_charges_and_volumes_in_HSE06": "C -0.17 e and 10.8 Å³; N -1.57 e and 11.9 Å³", "elastic_dipole_eV": {"HSE06": [16.2, 11.8, -4.2, 5.6, 1.7, -4.6], "DD-r²SCAN": [16.7, 12.0, -4.8, 5.7, 1.5, -4.9], "r²SCAN": [15.9, 11.6, -5.0, 5.5, 1.7, -4.9]}, "relaxation_volume_Å3": {"HSE06": 5.9, "DD-r²SCAN": 5.5, "r²SCAN": 5.5}, "relaxation_volume_with_the_Fermi_level_at_the_conduction_band_Å3": {"HSE06": 7.7, "DD-r²SCAN": 7.6, "r²SCAN": 7.6}, "slopes_of_the_formation_energy": {"meV_per_%_of_biaxial_strain": {"(0 0 1)": {"HSE06": -304, "DD-r²SCAN": -316, "r²SCAN": -305}}, "meV_per_%_of_strain_under_uniaxial_stress": {"[1 0 0]": {"HSE06": -135, "DD-r²SCAN": -139, "r²SCAN": -133}}}}, {"charge": 0, "net_spin_μB": 1, "structure_in_HSE06": {"point_group_within_0.04_Å": "1", "in_words": "One C has 1 N at 1.43 Å and 2 Zr at 2.18 to 2.20 Å, and lies 0.60 Å from a site of O, which in the perfect crystal has 4 neighbours at a mean 2.19 Å. One N has 1 C at 1.43 Å and 2 Zr at 2.15 to 2.17 Å, and lies 0.54 Å from a site of O, which in the perfect crystal has 4 neighbours at a mean 2.19 Å. The host's other largest moves are Zr by 0.32 Å. The largest moments, in μB, are 0.42 on C and 0.15 on N.", "nearest_atoms_Å": ["C 0.07 0.04 -0.71", "N -0.08 -0.03 0.70", "Zr -1.73 1.10 -0.06", "Zr 1.33 -1.57 0.10"]}, "Bader_charges_and_volumes_in_HSE06": "C -0.75 e and 11.6 Å³; N -1.52 e and 11.9 Å³", "elastic_dipole_eV": {"HSE06": [13.8, 11.6, -10.9, 3.0, 0.9, -4.8], "DD-r²SCAN": [14.5, 12.1, -11.4, 3.2, 0.6, -5.0], "r²SCAN": [13.6, 11.5, -11.1, 3.1, 0.8, -4.8]}, "relaxation_volume_Å3": {"HSE06": 3.5, "DD-r²SCAN": 3.3, "r²SCAN": 3.3}, "slopes_of_the_formation_energy": {"meV_per_%_of_biaxial_strain": {"(0 0 1)": {"HSE06": -317, "DD-r²SCAN": -335, "r²SCAN": -317}}, "meV_per_%_of_strain_under_uniaxial_stress": {"[1 0 0]": {"HSE06": -122, "DD-r²SCAN": -129, "r²SCAN": -122}}}}], "levels": [{"transition": "(+3/+1)", "notes": ["These charges' lowest forms are different centres, on unlike sites, along unlike axes or with their parts exchanged. So this level and its shifts hold only if the defect can move from one to the other."], "above_the_valence_band_eV": {"HSE06": 2.95, "DD-r²SCAN": 3.27, "r²SCAN": 2.11}, "growth_of_its_distance_from_the_valence_band_meV_per_GPa": {"HSE06": -7, "DD-r²SCAN": -7, "r²SCAN": -7}, "growth_of_its_distance_from_the_conduction_band_meV_per_GPa": {"HSE06": 18, "DD-r²SCAN": 20, "r²SCAN": 20}}, {"transition": "(+1/0)", "above_the_valence_band_eV": {"HSE06": 3.6, "DD-r²SCAN": 3.91, "r²SCAN": 2.79}, "growth_of_its_distance_from_the_valence_band_meV_per_GPa": {"HSE06": -15, "DD-r²SCAN": -14, "r²SCAN": -14}, "growth_of_its_distance_from_the_conduction_band_meV_per_GPa": {"HSE06": 26, "DD-r²SCAN": 27, "r²SCAN": 27}}], "agreement_of_the_methods": "Each of the defect's volumes and slopes has 3 methods. Of the 15 that aren't close to zero, they agree on every sign, and their range is a median 5% of the largest size. They agree on the order of the charges' volumes. With r²SCAN in a supercell of 312 sites with its own shape and k-point, the relaxation volume of the charge +3 is 7.9 Å³ against 7.9, which differs by 0% of the host's volume per atom. Its dipole's components change by up to 0.5 eV and its principal values by 0.4, of at most 15.5. With r²SCAN in a supercell of 312 sites with its own shape and k-point, the relaxation volume of the charge +1 is 5.7 Å³ against 5.5, which differs by 1% of the host's volume per atom. Its dipole's components change by up to 0.5 eV and its principal values by 0.5, of at most 19.2. With r²SCAN in a supercell of 312 sites with its own shape and k-point, the relaxation volume of the charge 0 is 3.4 Å³ against 3.3, which differs by 1% of the host's volume per atom. Its dipole's components change by up to 0.3 eV and its principal values by 0.3, of at most 17.6.", "series_in_HSE06": {"hydrostatic_pressure": {"volume_change_%": [-1.5, 0.0, 1.5], "pressure_GPa": [3.38, 0.0, -3.06], "band_gap_eV": [5.668, 5.627, 5.598], "charge_+3": {"change_in_formation_energy_meV": [158, 0, -179], "the_same_at_the_conduction_band_meV": [282, 0, -265], "mean_distance_from_C_to_its_1_nearest_N_Å": [1.297, 1.298, 1.3], "mean_distance_from_N_to_its_1_nearest_C_Å": [1.297, 1.298, 1.3]}, "charge_+1": {"change_in_formation_energy_meV": [114, 0, -126], "the_same_at_the_conduction_band_meV": [155, 0, -154], "mean_distance_from_C_to_its_1_nearest_N_Å": [1.306, 1.304, 1.302], "mean_distance_from_N_to_its_1_nearest_C_Å": [1.306, 1.304, 1.302]}, "charge_0": {"change_in_formation_energy_meV": [70, 0, -72], "mean_distance_from_C_to_its_1_nearest_N_Å": [1.425, 1.426, 1.425], "mean_distance_from_N_to_its_1_nearest_C_Å": [1.425, 1.426, 1.425]}, "(+3/+1)_between_different_centres_above_the_valence_band_eV": [2.927, 2.95, 2.976], "(+1/0)_above_the_valence_band_eV": [3.552, 3.596, 3.65]}, "biaxial_strain_on_(0 0 1)": {"strain_%": [-2.0, -1.0, 0.0, 1.0, 2.0], "stress_GPa": [-10.21, -4.89, 0.0, 4.36, 8.01], "volume_change_per_unit_strain": 1.42, "band_gap_eV": [5.648, 5.638, 5.627, 5.625, 5.643], "rise_of_the_valence_top_beyond_its_mean_slope_meV": [0, -1, 0, -4, -19], "charge_+3": {"change_in_formation_energy_meV": [167, 86, 0, -107, -252], "the_same_at_the_conduction_band_meV": [231, 120, 0, -112, -203], "mean_distance_from_C_to_its_1_nearest_N_Å": [1.296, 1.297, 1.298, 1.3, 1.3], "mean_distance_from_N_to_its_1_nearest_C_Å": [1.296, 1.297, 1.298, 1.3, 1.3]}, "charge_+1": {"change_in_formation_energy_meV": [596, 300, 0, -307, -618], "the_same_at_the_conduction_band_meV": [617, 312, 0, -309, -602], "mean_distance_from_C_to_its_1_nearest_N_Å": [1.313, 1.308, 1.304, 1.299, 1.295], "mean_distance_from_N_to_its_1_nearest_C_Å": [1.313, 1.308, 1.304, 1.299, 1.295]}, "charge_0": {"change_in_formation_energy_meV": [642, 320, 0, -312, -603], "mean_distance_from_C_to_its_1_nearest_N_Å": [1.434, 1.43, 1.426, 1.42, 1.414], "mean_distance_from_N_to_its_1_nearest_C_Å": [1.434, 1.43, 1.426, 1.42, 1.414]}, "(+3/+1)_between_different_centres_above_the_valence_band_eV": [3.164, 3.057, 2.95, 2.85, 2.767], "(+1/0)_above_the_valence_band_eV": [3.642, 3.616, 3.596, 3.592, 3.61]}, "uniaxial_stress_along_[1 0 0]": {"strain_%": [-1.0, 0.0, 1.0], "stress_GPa": [-3.24, 0.0, 2.98], "volume_change_per_unit_strain": 0.55, "band_gap_eV": [5.607, 5.627, 5.648], "charge_+3": {"change_in_formation_energy_meV": [124, 0, -127], "the_same_at_the_conduction_band_meV": [65, 0, -63], "mean_distance_from_C_to_its_1_nearest_N_Å": [1.298, 1.298, 1.299], "mean_distance_from_N_to_its_1_nearest_C_Å": [1.298, 1.298, 1.299]}, "charge_+1": {"change_in_formation_energy_meV": [132, 0, -136], "the_same_at_the_conduction_band_meV": [113, 0, -115], "mean_distance_from_C_to_its_1_nearest_N_Å": [1.305, 1.304, 1.303], "mean_distance_from_N_to_its_1_nearest_C_Å": [1.305, 1.304, 1.303]}, "charge_0": {"change_in_formation_energy_meV": [122, 0, -122], "mean_distance_from_C_to_its_1_nearest_N_Å": [1.427, 1.426, 1.424], "mean_distance_from_N_to_its_1_nearest_C_Å": [1.427, 1.426, 1.424]}, "(+3/+1)_between_different_centres_above_the_valence_band_eV": [2.954, 2.95, 2.945], "(+1/0)_above_the_valence_band_eV": [3.586, 3.596, 3.61]}}, "run_times": ["HSE06 relaxation and search for lower states of the perfect supercell, in the DFT code (144 atoms): 38 s on one H100.", "HSE06 relaxation and search for lower states, in the DFT code, 3 runs (144 atoms): 1,360 to 3,500 s each on 16 vCPUs (AMD EPYC, AMD EPYC 9755, Intel Xeon).", "HSE06 relaxations and searches for lower states under strain of the perfect supercell, in the DFT code, 2 runs (144 atoms): 71 to 140 s each on one H200.", "HSE06 relaxations and searches for lower states under strain of the perfect supercell, in the DFT code (144 atoms): 72 s on one H100.", "HSE06 relaxations and searches for lower states under strain, in the DFT code, 3 runs (144 atoms): 10,135 to 16,691 s each on 16 vCPUs (AMD EPYC, Intel Xeon).", "DD-r²SCAN relaxation and search for lower states of the perfect supercell, in the DFT code (144 atoms): 51 s on one H100.", "DD-r²SCAN relaxation and search for lower states, in the DFT code, 3 runs (144 atoms): 55 to 65 s each on one H100.", "r²SCAN relaxation and search for lower states of the perfect supercell, in the DFT code (144 atoms): 185 s on 8 vCPUs (AMD EPYC).", "r²SCAN relaxation and search for lower states, in the DFT code, 3 runs (144 atoms): 278 to 818 s each on 8 vCPUs (AMD EPYC).", "r²SCAN relaxation and search for lower states of the perfect supercell, in the DFT code (312 atoms): 691 s on 32 vCPUs (AMD EPYC).", "r²SCAN relaxation and search for lower states, in the DFT code, 3 runs (312 atoms): 612 to 1,283 s each on 32 vCPUs (AMD EPYC, Intel Xeon)."]}